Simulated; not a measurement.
{"subject": "Diffusion of Ti along the coincidence interface of Cu(111) with Ti-terminated TiN(111)", "series": ["Solutes and the host's own atoms diffusing along the coincidence interface of Cu(111) with Ti-terminated TiN(111), in which the moving element changes", "Diffusion of Ti along interfaces of Cu (fcc), in which the liner or cap changes"], "method": "Plane-wave PAW r²SCAN, at a cutoff of 510 eV, with no spin–orbit coupling, zero-point energy, tunnelling or entropy. The periodic cell has 147 sites and one defect, 8.8 Å from its images. Its size is fixed, as are the atoms at its second interface, 14.7 Å away through the Cu and 9.6 Å on the other side. The perfect crystal's cell has 108 sites, and meshes that are about as dense. A learned potential proposed the defect's forms and the hops between them, some of several atoms at once, from 4.5 Å into the Cu, where heights are negative, to 1.0 Å beyond the interface. The guest wasn't tried on the sites of the TiN or inside that, where it may lie lower. An optimiser of ours then relaxed on r²SCAN's forces the forms that might be lowest, and the forms and saddles of the lowest routes, aiming at 0.03 eV/Å, on 6 k-points and with a Gaussian smearing of 0.25 eV. Hops in which atoms pass from site to site in a ring round the cell were left out. Each relaxed hop was traced from end to end, in steps that move no atom by more than about 1 Å, so a short one may have no points but its ends and its top. No frequencies were calculated. Each energy is a single point on 35 k-points, with a search for lower electronic states, extrapolated from a smearing of 0.15 eV. There the program solves a few k-points and interpolates to the rest, and the search's trials take a coarser mesh. The other methods are such single points on r²SCAN's deciding structures, on 35 k-points, scaled to their own volume of Cu: PBEsol (480 eV, lengths × 0.9964) and RPBE (480 eV, lengths × 1.0269). Lengths, charges and moments are r²SCAN's. A route is a chain of hops that carries Ti on without end, at least partly along the named direction, and its migration barrier is its highest point over that defect's lowest form. A guest and its vacancy or extra atom travel together, within about half the cell's width, so routes on which they part are left out. Each activation energy counts from the lowest state in its own cell, so where the interface binds the mover it can have a higher one than the crystal and still carry more. An activation energy adds the cost of forming that defect from the lowest state of Ti in the same cell, with the host's atoms taken from or given to the perfect crystal.", "known_errors": "In random cases without a gap, a second search, twice as hard and on another potential, changed the easiest direction's value by 0.03 eV on average (2% of the mean value), and by over 0.1 eV in 4 of 32, and the other direction's by 0.02 eV on average (1% of the mean value), and by over 0.1 eV in 3 of 32. In tests, mostly of metals' grain boundaries, a new search in a cell of about twice the area changed the easiest direction's value by 0.15 eV on average (8% of the mean value), and by over 0.1 eV in 7 of 12, and the other direction's by 0.13 eV on average (6% of the mean value), and by over 0.1 eV in 3 of 11. One ordered boundary or interface at 0 K isn't a real one, which is more disordered and has many routes.", "lab_check": "This sort missed its lab check, of activation energies along wires' interfaces. Differences between liners or caps were off by 0.39 eV, or 128% of their measured size. Real liners and caps are often amorphous, and ours are crystals.", "clean_interface": {"method": "r²SCAN", "surface_cells_of_wire_and_partner": [4, 3], "angle_between_their_shortest_lattice_vectors_deg": 30.0, "wire_strain_percent": 0, "partner_principal_strains_percent": [-2.4, -2.4], "wire_thickness_A": 14.7, "partner_thickness_A": 9.6, "wire_atoms_in_a_full_layer": 12, "wire_atoms_added_at_the_interface": 0, "wires_outer_layers": [{"atoms": 12, "spacing_from_the_partners_first_layer_A": 2.27}], "pairs_across_the_interface": {"Cu-N": {"shortest_A": 3.52}, "Cu-Ti": {"shortest_A": 2.5, "within_3.5_A": {"pairs_per_nm2": 54.2, "mean_A": 2.87}}}, "work_of_separation_J_m2": 3.65, "work_of_parting_one_layer_within_the_wire_J_m2": 3.0, "found_by": "learned potentials' searches over translations and the number of the wire's atoms, with the lowest forms relaxed in r²SCAN. The orientation and termination were chosen, and the interface was kept sharp."}, "doubts": ["Some of these results are doubtful; see the notes after them."], "in_the_perfect_crystal": [{"defect": "Ti on a site", "searched": {"PET-MAD": {"starts": 5, "forms": 1}, "r²SCAN": {"forms": 1}}, "forms": [{"form": "A", "Ti": {"neighbours_A": {"Cu": [2.57, 2.57, 2.57, 2.57, 2.57, 2.57, 2.57, 2.57, 2.57, 2.57, 2.57, 2.58]}, "next_atom_beyond_those_A": 3.57, "Voronoi_volume_A3": 12.0, "from_the_nearest_Cu_site_A": 0.0, "Bader_charge_e": 1.39, "moment_muB": -0.0}, "over_the_lowest_form_eV": {"r²SCAN": 0.0}}], "lowest_form_over_the_lowest_state_of_Ti_here_eV": {"r²SCAN": 0.0, "PBEsol": 0.0, "RPBE": 0.0}}, {"defect": "Ti in place of Cu, with one Cu vacancy", "searched": {"PET-MAD": {"starts": 20, "forms": 7, "paths": 17}, "r²SCAN": {"forms": 7, "paths": 2, "further_tops_looked_at": 5}}, "forms": [{"form": "A", "Ti": {"neighbours_A": {"Cu": [2.57, 2.57, 2.57, 2.57, 2.57, 2.57, 2.57, 2.57, 2.58, 2.58, 2.58, 2.58]}, "next_atom_beyond_those_A": 3.56, "Voronoi_volume_A3": 12.1, "from_the_nearest_Cu_site_A": 0.0, "Bader_charge_e": 1.39, "moment_muB": 0.0}, "emptiest_Cu_site_before_it_was_emptied": {"neighbours_A": {"Cu": [2.53, 2.53, 2.53, 2.53, 2.53, 2.53, 2.53, 2.53, 2.53, 2.53, 2.53, 2.53]}, "next_atom_beyond_those_A": 3.58, "Voronoi_volume_A3": 11.4}, "nearest_atom_to_that_site_now_A": 2.48, "Ti_to_that_A": 6.69, "over_the_lowest_form_eV": {"r²SCAN": 0.0}}, {"form": "B", "Ti": {"neighbours_A": {"Cu": [2.53, 2.53, 2.53, 2.53, 2.56, 2.56, 2.63, 2.63, 2.63, 2.63, 2.67]}, "next_atom_beyond_those_A": 3.39, "Voronoi_volume_A3": 13.3, "from_the_nearest_Cu_site_A": 0.17, "Bader_charge_e": 1.39, "moment_muB": -0.0}, "emptiest_Cu_site_before_it_was_emptied": {"neighbours_A": {"Cu": [2.53, 2.53, 2.53, 2.53, 2.53, 2.53, 2.53, 2.53, 2.53, 2.53, 2.53, 2.53]}, "next_atom_beyond_those_A": 3.58, "Voronoi_volume_A3": 11.4}, "nearest_atom_to_that_site_now_A": 2.36, "Ti_to_that_A": 2.36, "over_the_lowest_form_eV": {"r²SCAN": 0.01}}, {"form": "C", "Ti": {"neighbours_A": {"Cu": [2.57, 2.57, 2.57, 2.57, 2.57, 2.57, 2.57, 2.57, 2.57, 2.57, 2.58, 2.58]}, "next_atom_beyond_those_A": 3.56, "Voronoi_volume_A3": 12.0, "from_the_nearest_Cu_site_A": 0.0, "Bader_charge_e": 1.39, "moment_muB": 0.0}, "emptiest_Cu_site_before_it_was_emptied": {"neighbours_A": {"Cu": [2.53, 2.53, 2.53, 2.53, 2.53, 2.53, 2.53, 2.53, 2.53, 2.53, 2.53, 2.53]}, "next_atom_beyond_those_A": 3.58, "Voronoi_volume_A3": 11.4}, "nearest_atom_to_that_site_now_A": 2.49, "Ti_to_that_A": 5.65, "over_the_lowest_form_eV": {"r²SCAN": 0.05}}, {"form": "D", "Ti": {"neighbours_A": {"Cu": [2.56, 2.56, 2.57, 2.57, 2.57, 2.57, 2.57, 2.57, 2.57, 2.57, 2.57, 2.57]}, "next_atom_beyond_those_A": 3.56, "Voronoi_volume_A3": 12.0, "from_the_nearest_Cu_site_A": 0.01, "Bader_charge_e": 1.39, "moment_muB": -0.0}, "emptiest_Cu_site_before_it_was_emptied": {"neighbours_A": {"Cu": [2.53, 2.53, 2.53, 2.53, 2.53, 2.53, 2.53, 2.53, 2.53, 2.53, 2.53, 2.53]}, "next_atom_beyond_those_A": 3.58, "Voronoi_volume_A3": 11.4}, "nearest_atom_to_that_site_now_A": 2.49, "Ti_to_that_A": 3.58, "over_the_lowest_form_eV": {"r²SCAN": 0.07}}], "lowest_form_over_the_lowest_state_of_Ti_here_eV": {"r²SCAN": 1.13, "PBEsol": 1.23, "RPBE": 0.98}, "main_hops": [{"hop": 1, "between_forms": ["B", "B"], "atoms_that_move_A": [["Ti", 2.19]], "Ti_at_the_top": {"neighbours_A": {"Cu": [2.41, 2.41, 2.41, 2.41, 2.75, 2.75, 2.75, 2.76]}, "next_atom_beyond_those_A": 3.28, "Voronoi_volume_A3": 14.9, "Bader_charge_e": 1.4, "moment_muB": 0.33}, "top_over_its_two_ends_eV": {"r²SCAN": [0.57, 0.57]}, "top_over_the_lowest_form_eV": {"r²SCAN": 0.57}}, {"hop": 2, "between_forms": ["D", "B"], "atoms_that_move_A": [["Cu", 2.42]], "Cu_at_the_top": {"neighbours_A": {"Cu": [2.33, 2.33, 2.35, 2.35, 2.67, 2.74, 2.76], "Ti": [2.69]}, "next_atom_beyond_those_A": 3.25, "Voronoi_volume_A3": 14.4, "Bader_charge_e": -0.02, "moment_muB": -0.0}, "top_over_its_two_ends_eV": {"r²SCAN": [0.67, 0.73]}, "top_over_the_lowest_form_eV": {"r²SCAN": 0.73}}], "lowest_route_in_any_direction": {"hops_in_a_repeat": 5, "repeat_A": 2.53, "highest_hop": 2, "migration_barrier_eV": {"r²SCAN": 0.73, "PBEsol": 0.74, "RPBE": 0.63}}}, {"defect": "Ti as an interstitial, or on a site beside an interstitial Cu atom", "not_calculated": "The learned potential put this defect's forms, and any routes that it found, over 1 eV above another's."}], "at_the_interface": [{"defect": "Ti on a site", "searched": {"PET-MAD": {"starts": 20, "forms": 4}, "r²SCAN": {"forms": 4}}, "forms": [{"form": "A", "Ti": {"height_A": -1.19, "neighbours_A": {"Cu": [2.5, 2.54, 2.58, 2.59, 2.59, 2.59, 2.59, 2.59, 2.62], "Ti": [2.51]}, "next_atom_beyond_those_A": 3.23, "Voronoi_volume_A3": 13.1, "from_the_nearest_Cu_site_A": 0.18, "Bader_charge_e": 1.1, "moment_muB": 0.54}, "over_the_lowest_form_eV": {"r²SCAN": 0.0}}], "lowest_form_over_the_lowest_state_of_Ti_here_eV": {"r²SCAN": 0.0, "PBEsol": 0.0, "RPBE": 0.0}}, {"defect": "Ti in place of Cu, with one Cu vacancy", "searched": {"PET-MAD": {"starts": 96, "forms": 71, "paths": 267}, "r²SCAN": {"forms": 17, "paths": 18, "further_tops_looked_at": 12}}, "forms": [{"form": "A", "Ti": {"height_A": -1.19, "neighbours_A": {"Ti": [2.46], "Cu": [2.55, 2.55, 2.56, 2.56, 2.59, 2.6, 2.61, 2.61, 2.7]}, "next_atom_beyond_those_A": 3.41, "Voronoi_volume_A3": 13.2, "from_the_nearest_Cu_site_A": 0.47, "Bader_charge_e": 1.1, "moment_muB": 0.59}, "emptiest_Cu_site_before_it_was_emptied": {"height_A": -1.16, "neighbours_A": {"Cu": [2.4, 2.49, 2.53, 2.53, 2.54, 2.54, 2.54, 2.59, 2.66], "Ti": [2.5]}, "next_atom_beyond_those_A": 3.12, "Voronoi_volume_A3": 12.5}, "nearest_atom_to_that_site_now_A": 1.9, "Ti_to_that_A": 4.59, "over_the_lowest_form_eV": {"r²SCAN": 0.0}}, {"form": "B", "Ti": {"height_A": -1.19, "neighbours_A": {"Ti": [2.46], "Cu": [2.55, 2.55, 2.55, 2.56, 2.58, 2.58, 2.6, 2.67, 2.69]}, "next_atom_beyond_those_A": 3.42, "Voronoi_volume_A3": 13.2, "from_the_nearest_Cu_site_A": 0.47, "Bader_charge_e": 1.1, "moment_muB": 0.6}, "emptiest_Cu_site_before_it_was_emptied": {"height_A": -1.16, "neighbours_A": {"Cu": [2.4, 2.49, 2.53, 2.53, 2.54, 2.54, 2.54, 2.59, 2.66], "Ti": [2.5]}, "next_atom_beyond_those_A": 3.12, "Voronoi_volume_A3": 12.5}, "nearest_atom_to_that_site_now_A": 1.93, "Ti_to_that_A": 4.82, "over_the_lowest_form_eV": {"r²SCAN": 0.0}}, {"form": "C", "Ti": {"height_A": -1.17, "neighbours_A": {"Cu": [2.51, 2.55, 2.61, 2.61, 2.61, 2.62, 2.62, 2.64, 2.65], "Ti": [2.58]}, "next_atom_beyond_those_A": 2.99, "Voronoi_volume_A3": 13.5, "from_the_nearest_Cu_site_A": 0.32, "Bader_charge_e": 1.08, "moment_muB": 0.49}, "emptiest_Cu_site_before_it_was_emptied": {"height_A": -1.16, "neighbours_A": {"Cu": [2.4, 2.49, 2.53, 2.53, 2.54, 2.54, 2.54, 2.59, 2.66], "Ti": [2.5]}, "next_atom_beyond_those_A": 3.12, "Voronoi_volume_A3": 12.5}, "nearest_atom_to_that_site_now_A": 1.91, "Ti_to_that_A": 3.97, "over_the_lowest_form_eV": {"r²SCAN": 0.09}}, {"form": "D", "Ti": {"height_A": -1.16, "neighbours_A": {"Cu": [2.5, 2.53, 2.55, 2.56, 2.62, 2.63, 2.65, 2.77], "Ti": [2.59, 2.96]}, "next_atom_beyond_those_A": 3.35, "Voronoi_volume_A3": 14.5, "from_the_nearest_Cu_site_A": 0.44, "Bader_charge_e": 1.05, "moment_muB": 0.46}, "emptiest_Cu_site_before_it_was_emptied": {"height_A": -1.16, "neighbours_A": {"Cu": [2.4, 2.49, 2.53, 2.53, 2.54, 2.54, 2.54, 2.59, 2.66], "Ti": [2.5]}, "next_atom_beyond_those_A": 3.12, "Voronoi_volume_A3": 12.5}, "nearest_atom_to_that_site_now_A": 2.16, "Ti_to_that_A": 2.16, "over_the_lowest_form_eV": {"r²SCAN": 0.1}}, {"form": "E", "Ti": {"height_A": -1.15, "neighbours_A": {"Cu": [2.53, 2.54, 2.54, 2.55, 2.55, 2.63, 2.71, 2.77], "Ti": [2.58, 2.94]}, "next_atom_beyond_those_A": 3.28, "Voronoi_volume_A3": 14.5, "from_the_nearest_Cu_site_A": 0.45, "Bader_charge_e": 1.04, "moment_muB": 0.44}, "emptiest_Cu_site_before_it_was_emptied": {"height_A": -1.16, "neighbours_A": {"Cu": [2.4, 2.49, 2.53, 2.53, 2.54, 2.54, 2.54, 2.59, 2.66], "Ti": [2.5]}, "next_atom_beyond_those_A": 3.12, "Voronoi_volume_A3": 12.5}, "nearest_atom_to_that_site_now_A": 2.11, "Ti_to_that_A": 2.17, "over_the_lowest_form_eV": {"r²SCAN": 0.1}}, {"form": "F", "Ti": {"height_A": -1.18, "neighbours_A": {"Ti": [2.51], "Cu": [2.51, 2.55, 2.58, 2.58, 2.59, 2.59, 2.61, 2.61, 2.61]}, "next_atom_beyond_those_A": 3.22, "Voronoi_volume_A3": 13.2, "from_the_nearest_Cu_site_A": 0.21, "Bader_charge_e": 1.1, "moment_muB": 0.55}, "emptiest_Cu_site_before_it_was_emptied": {"height_A": -3.23, "neighbours_A": {"Cu": [2.5, 2.5, 2.5, 2.52, 2.52, 2.52, 2.54, 2.54, 2.54, 2.56, 2.56, 2.56]}, "next_atom_beyond_those_A": 3.57, "Voronoi_volume_A3": 11.4}, "nearest_atom_to_that_site_now_A": 2.34, "Ti_to_that_A": 4.29, "over_the_lowest_form_eV": {"r²SCAN": 0.27}}, {"form": "G", "Ti": {"height_A": -1.18, "neighbours_A": {"Cu": [2.42, 2.57, 2.57, 2.6, 2.68, 2.73, 2.73, 2.76], "Ti": [2.57, 2.93]}, "next_atom_beyond_those_A": 3.21, "Voronoi_volume_A3": 14.4, "from_the_nearest_Cu_site_A": 0.6, "Bader_charge_e": 1.02, "moment_muB": 0.59}, "emptiest_Cu_site_before_it_was_emptied": {"height_A": -1.06, "neighbours_A": {"Cu": [2.4, 2.4, 2.4, 2.6, 2.6, 2.6, 2.66, 2.66, 2.66], "Ti": [2.75, 2.75, 2.75]}, "next_atom_beyond_those_A": 3.63, "Voronoi_volume_A3": 12.3}, "nearest_atom_to_that_site_now_A": 1.28, "Ti_to_that_A": 3.79, "host_atoms_well_off_their_sites": 4, "over_the_lowest_form_eV": {"r²SCAN": 0.36}}], "lowest_form_over_the_lowest_state_of_Ti_here_eV": {"r²SCAN": 0.85, "PBEsol": 0.98, "RPBE": 0.84}, "main_hops": [{"hop": 1, "between_forms": ["G", "D"], "atoms_that_move_A": [["Ti", 1.68], ["Cu", 1.34], ["Cu", 1.05], ["Cu", 0.98]], "Ti_at_the_top": {"height_A": -1.16, "neighbours_A": {"Cu": [2.41, 2.5, 2.54, 2.77, 2.87, 3.03], "Ti": [2.71, 2.74]}, "next_atom_beyond_those_A": 3.13, "Voronoi_volume_A3": 16.1, "Bader_charge_e": 0.89, "moment_muB": 0.89}, "top_over_its_two_ends_eV": {"r²SCAN": [0.2, 0.45]}, "top_over_the_lowest_form_eV": {"r²SCAN": 0.56}}, {"hop": 2, "between_forms": ["B", "one that isn't listed"], "atoms_that_move_A": [["Cu", 1.87]], "Cu_at_the_top": {"height_A": -1.01, "neighbours_A": {"Cu": [2.32, 2.36, 2.42, 2.65], "Ti": [2.63, 2.72, 2.79]}, "next_atom_beyond_those_A": 2.96, "Voronoi_volume_A3": 14.5, "Bader_charge_e": -0.38, "moment_muB": 0.0}, "top_over_the_lowest_form_eV": {"r²SCAN": 0.59}}, {"hop": 3, "between_forms": ["C", "A"], "atoms_that_move_A": [["Cu", 2.6]], "Cu_at_the_top": {"height_A": -1.02, "neighbours_A": {"Cu": [2.33, 2.34, 2.38, 2.73, 2.9], "Ti": [2.58, 2.62]}, "next_atom_beyond_those_A": 2.99, "Voronoi_volume_A3": 14.8, "Bader_charge_e": -0.43, "moment_muB": 0.0}, "top_over_its_two_ends_eV": {"r²SCAN": [0.51, 0.6]}, "top_over_the_lowest_form_eV": {"r²SCAN": 0.6}}, {"hop": 4, "between_forms": ["B", "F"], "atoms_that_move_A": [["Cu", 2.43]], "Cu_at_the_top": {"height_A": -2.13, "neighbours_A": {"Cu": [2.32, 2.35, 2.39, 2.4, 2.66, 2.71, 2.71, 2.78]}, "next_atom_beyond_those_A": 3.15, "Voronoi_volume_A3": 14.2, "Bader_charge_e": 0.03, "moment_muB": 0.0}, "top_over_its_two_ends_eV": {"r²SCAN": [0.62, 0.36]}, "top_over_the_lowest_form_eV": {"r²SCAN": 0.63}}, {"hop": 5, "between_forms": ["E", "F"], "atoms_that_move_A": [["Cu", 2.3]], "Cu_at_the_top": {"height_A": -2.19, "neighbours_A": {"Cu": [2.33, 2.37, 2.38, 2.4]}, "next_atom_beyond_those_A": 2.67, "Voronoi_volume_A3": 14.3, "Bader_charge_e": 0.01, "moment_muB": 0.0}, "top_over_its_two_ends_eV": {"r²SCAN": [0.53, 0.36]}, "top_over_the_lowest_form_eV": {"r²SCAN": 0.63}}], "lowest_route_along_[-101]": {"hops_in_a_repeat": 16, "repeat_A": {"[-101]": 5.06, "[1-21]": 0.0}, "highest_hop": 5, "migration_barrier_eV": {"r²SCAN": 0.63, "PBEsol": 0.62, "RPBE": 0.5}}, "lowest_route_along_[1-21]": {"hops_in_a_repeat": 16, "repeat_A": {"[-101]": 2.53, "[1-21]": 4.38}, "highest_hop": 5, "migration_barrier_eV": {"r²SCAN": 0.63, "PBEsol": 0.62, "RPBE": 0.5}}}, {"defect": "Ti as an interstitial, or on a site beside an interstitial Cu atom", "no_result": "No form of it was relaxed at the interface in an otherwise unchanged host."}], "result": {"in the perfect crystal": {"carried_in_r²SCAN_by": "Ti in place of Cu, with one Cu vacancy", "activation_energy_eV": {"r²SCAN": 1.87, "PBEsol": 1.98, "RPBE": 1.62}}, "along [-101]": {"carried_in_r²SCAN_by": "Ti in place of Cu, with one Cu vacancy", "activation_energy_eV": {"r²SCAN": 1.48, "PBEsol": 1.6, "RPBE": 1.33}}, "along [1-21]": {"carried_in_r²SCAN_by": "Ti in place of Cu, with one Cu vacancy", "activation_energy_eV": {"r²SCAN": 1.48, "PBEsol": 1.6, "RPBE": 1.33}}, "segregation_energy_eV_negative_if_bound": {"r²SCAN": -0.25, "PBEsol": -0.13, "RPBE": -0.21}, "easiest_top_over_the_lowest_state_in_the_perfect_crystal_eV": {"r²SCAN": 1.23, "PBEsol": 1.47, "RPBE": 1.12}, "easiest_direction_less_the_perfect_crystal_eV": {"r²SCAN": -0.39, "PBEsol": -0.38, "RPBE": -0.29}, "agreement": "The methods agree on the sign. In r²SCAN, PBEsol and RPBE the activation energy is lower along the interface. They span 0.10 eV, or 26% of the largest.", "with_the_segregation_energy_counted": {"about": "That difference plus the segregation energy is the change in the activation energy of the flux of Ti, while it's dilute and in equilibrium with the perfect crystal. A strongly bound one soon fills its sites, and then gains less.", "easiest_direction_less_the_perfect_crystal_eV": {"r²SCAN": -0.64, "PBEsol": -0.51, "RPBE": -0.5}, "agreement": "The methods agree on the sign. In r²SCAN, PBEsol and RPBE that flux has a lower activation energy along the interface. They span 0.14 eV, or 22% of the largest."}, "log10_rates": {"about": "The common logarithm of (kT/h) exp(−E/kT), per second, with that activation energy as E. The prefactor is assumed, and entropies and correlation are left out, so it may be off by a few powers of ten.", "at_100_C": {"easiest direction": {"r²SCAN": -7.1, "PBEsol": -8.7, "RPBE": -5.1, "spread": 3.6}, "perfect crystal": {"r²SCAN": -12.4, "PBEsol": -13.9, "RPBE": -9.0, "spread": 4.9}}, "at_400_C": {"easiest direction": {"r²SCAN": 2.1, "PBEsol": 1.2, "RPBE": 3.2, "spread": 2.0}, "perfect crystal": {"r²SCAN": -0.9, "PBEsol": -1.7, "RPBE": 1.0, "spread": 2.7}}}}, "structures": {"of": "Ti in place of Cu, with one Cu vacancy, at the interface, relaxed in r²SCAN", "cell_A": [[7.5849, 4.3791, 0.0], [-7.5849, 4.3791, 0.0], [0.0, 0.0, 24.2582]], "interface_at_z_A": 12.13, "symbols": "N N N Ti Ti Ti N N N Ti Ti Ti N N N Ti Ti Ti Cu Cu Cu Cu Cu Cu Cu Cu Cu Cu Cu Cu Ti Ti Ti N N N Ti Ti Ti N N N Ti Ti Ti Ti Ti Ti N N N Ti Ti Ti N N N Ti Ti Ti Ti Ti Ti N N N Ti Ti Ti N N N Ti Ti Ti Cu Cu Cu Cu Cu Cu Cu Cu Cu Cu Cu Cu Cu Cu Cu Cu Cu Cu Cu Cu Cu Cu Cu Cu Cu Cu Cu Cu Cu Cu Cu Cu Cu Cu Cu Cu Cu Cu Cu Cu Cu Cu Cu Cu Cu Cu Cu Cu Cu Cu Cu Cu Cu Cu Cu Cu Cu Cu Cu Cu Cu Cu Cu Cu Cu Cu Cu Cu Cu Cu Ti", "lowest_form_A": [[-1.7, 2.94, 19.38], [0.83, 1.48, 19.42], [3.36, 0.02, 19.42], [2.54, 1.51, 20.56], [-2.52, 4.37, 20.56], [-0.04, 2.94, 20.56], [-4.22, 7.32, 19.38], [-1.7, 5.86, 19.42], [0.83, 4.4, 19.42], [0.01, 5.89, 20.56], [-5.05, 8.75, 20.56], [-2.57, 7.32, 20.56], [0.83, 7.32, 19.38], [3.36, 5.86, 19.42], [5.89, 4.4, 19.42], [5.06, 5.89, 20.56], [0.01, 8.75, 20.56], [2.49, 7.32, 20.56], [0.97, 2.94, 22.84], [2.03, 0.63, 22.84], [4.56, 0.86, 22.84], [-1.7, 2.94, 22.77], [-1.56, 7.32, 22.84], [-0.5, 5.01, 22.84], [2.03, 5.24, 22.84], [-4.22, 7.32, 22.77], [3.5, 7.32, 22.84], [4.56, 5.01, 22.84], [7.08, 5.24, 22.84], [0.83, 7.32, 22.77], [2.55, 1.5, 13.26], [-2.47, 4.39, 13.28], [-0.0, 2.93, 13.35], [-0.82, 1.45, 14.45], [1.73, 0.0, 14.39], [1.71, 2.94, 14.45], [3.39, 0.01, 15.62], [-1.68, 2.94, 15.66], [0.86, 1.47, 15.65], [0.01, 0.01, 16.91], [0.01, 2.94, 16.92], [2.54, 1.47, 16.91], [1.68, 2.94, 18.19], [-0.84, 1.47, 18.19], [1.69, 0.02, 18.18], [0.05, 5.85, 13.25], [-5.03, 8.75, 13.26], [-2.53, 7.31, 13.26], [-3.35, 5.85, 14.42], [-0.82, 4.42, 14.45], [-0.82, 7.31, 14.4], [0.86, 4.4, 15.65], [-4.2, 7.32, 15.65], [-1.67, 5.86, 15.64], [-2.52, 4.4, 16.91], [-2.52, 7.32, 16.92], [0.01, 5.86, 16.91], [-0.85, 7.32, 18.18], [-3.37, 5.85, 18.18], [-0.84, 4.4, 18.19], [5.11, 5.85, 13.28], [0.05, 8.77, 13.26], [2.57, 7.31, 13.12], [1.72, 5.86, 14.39], [4.24, 4.4, 14.42], [4.23, 7.31, 14.39], [5.92, 4.39, 15.65], [0.87, 7.32, 15.62], [3.39, 5.86, 15.62], [2.54, 4.4, 16.91], [2.54, 7.32, 16.9], [5.06, 5.86, 16.91], [4.2, 7.32, 18.18], [1.69, 5.86, 18.18], [4.21, 4.4, 18.18], [2.04, 2.19, 0.66], [3.29, 0.02, 0.66], [0.73, 0.01, 0.65], [-0.5, 2.24, 0.66], [3.22, 1.48, 2.72], [1.96, 3.67, 2.72], [-0.57, 3.67, 2.72], [0.7, 1.48, 2.72], [-0.63, 0.75, 4.78], [-1.9, 2.94, 4.79], [0.63, 2.94, 4.78], [1.9, 0.75, 4.8], [0.57, 0.0, 6.83], [-0.7, 2.2, 6.84], [1.83, 2.22, 6.84], [3.09, 0.02, 6.89], [-0.81, 3.67, 8.87], [0.5, 1.44, 8.87], [2.99, 1.49, 8.95], [1.81, 3.71, 8.89], [1.65, 0.62, 11.02], [-0.93, 0.77, 11.03], [-2.2, 2.93, 11.08], [-0.48, 6.57, 0.66], [0.76, 4.4, 0.66], [-1.8, 4.39, 0.65], [-3.03, 6.62, 0.66], [0.7, 5.86, 2.72], [-0.57, 8.04, 2.72], [-3.1, 8.06, 2.72], [-1.84, 5.86, 2.71], [-3.18, 5.13, 4.78], [-4.43, 7.32, 4.78], [-1.9, 7.32, 4.78], [-0.64, 5.13, 4.78], [-1.99, 4.4, 6.83], [-3.24, 6.6, 6.85], [-0.71, 6.58, 6.86], [0.55, 4.4, 6.84], [-3.28, 8.06, 8.9], [-2.07, 5.84, 8.9], [0.46, 5.84, 8.95], [-0.73, 8.05, 8.89], [-2.0, 7.31, 10.88], [-0.96, 5.08, 11.03], [-3.48, 5.12, 11.06], [-4.53, 7.32, 11.04], [4.57, 6.56, 0.66], [5.82, 4.4, 0.66], [3.26, 4.39, 0.65], [2.03, 6.62, 0.66], [5.76, 5.86, 2.72], [4.48, 8.04, 2.73], [1.96, 8.05, 2.73], [3.22, 5.86, 2.72], [1.89, 5.13, 4.79], [0.63, 7.31, 4.79], [3.15, 7.32, 4.81], [4.42, 5.14, 4.79], [3.1, 4.42, 6.84], [1.82, 6.58, 6.88], [4.36, 6.59, 6.88], [5.63, 4.4, 6.85], [1.77, 8.01, 8.96], [3.03, 5.88, 8.95], [5.55, 5.87, 8.94], [4.27, 8.05, 8.98], [4.14, 5.11, 11.05], [1.69, 5.27, 11.01], [0.42, 7.31, 11.06], [0.5, 2.95, 10.94]], "top_of_the_easiest_route_A": [[-1.7, 2.94, 19.38], [0.83, 1.48, 19.42], [3.36, 0.02, 19.42], [2.54, 1.51, 20.56], [-2.52, 4.37, 20.56], [-0.04, 2.94, 20.56], [-4.22, 7.32, 19.38], [-1.7, 5.86, 19.42], [0.83, 4.4, 19.42], [0.01, 5.89, 20.56], [-5.05, 8.75, 20.56], [-2.57, 7.32, 20.56], [0.83, 7.32, 19.38], [3.36, 5.86, 19.42], [5.89, 4.4, 19.42], [5.06, 5.89, 20.56], [0.01, 8.75, 20.56], [2.49, 7.32, 20.56], [0.97, 2.94, 22.84], [2.03, 0.63, 22.84], [4.56, 0.86, 22.84], [-1.7, 2.94, 22.77], [-1.56, 7.32, 22.84], [-0.5, 5.01, 22.84], [2.03, 5.24, 22.84], [-4.22, 7.32, 22.77], [3.5, 7.32, 22.84], [4.56, 5.01, 22.84], [7.08, 5.24, 22.84], [0.83, 7.32, 22.77], [2.53, 1.51, 13.27], [-2.54, 4.37, 13.29], [-0.03, 2.91, 13.33], [-0.86, 1.44, 14.44], [1.68, 0.01, 14.4], [1.67, 2.93, 14.46], [3.35, 0.01, 15.64], [-1.71, 2.92, 15.65], [0.83, 1.46, 15.65], [-0.01, 0.01, 16.91], [-0.01, 2.93, 16.92], [2.52, 1.47, 16.92], [1.67, 2.94, 18.19], [-0.85, 1.47, 18.19], [1.68, 0.02, 18.19], [-0.02, 5.82, 13.11], [-5.1, 8.74, 13.28], [-2.57, 7.29, 13.29], [-3.39, 5.84, 14.45], [-0.86, 4.4, 14.42], [-0.86, 7.29, 14.4], [0.82, 4.4, 15.64], [-4.22, 7.31, 15.66], [-1.69, 5.85, 15.64], [-2.54, 4.39, 16.91], [-2.54, 7.31, 16.92], [-0.01, 5.86, 16.91], [-0.86, 7.32, 18.18], [-3.38, 5.85, 18.19], [-0.85, 4.4, 18.19], [5.07, 5.87, 13.25], [-0.01, 8.74, 13.25], [2.48, 7.29, 13.25], [1.65, 5.84, 14.4], [4.2, 4.4, 14.41], [4.18, 7.3, 14.42], [5.88, 4.39, 15.64], [0.82, 7.3, 15.62], [3.36, 5.85, 15.63], [2.51, 4.39, 16.92], [2.51, 7.31, 16.91], [5.04, 5.85, 16.91], [4.2, 7.31, 18.18], [1.68, 5.85, 18.18], [4.2, 4.4, 18.19], [2.15, 2.22, 0.65], [3.39, 0.05, 0.66], [0.83, 0.04, 0.66], [-0.39, 2.27, 0.65], [3.41, 1.54, 2.72], [2.15, 3.73, 2.72], [-0.38, 3.74, 2.71], [0.88, 1.54, 2.71], [-0.36, 0.83, 4.77], [-1.62, 3.04, 4.76], [0.92, 3.03, 4.76], [2.16, 0.84, 4.79], [0.92, 0.12, 6.85], [-0.33, 2.32, 6.79], [2.2, 2.33, 6.84], [3.45, 0.15, 6.87], [-0.33, 3.8, 8.76], [0.91, 1.64, 8.87], [3.43, 1.65, 8.96], [2.27, 3.86, 8.86], [1.99, 0.88, 10.94], [-0.43, 1.2, 11.04], [-1.63, 3.36, 11.06], [-0.38, 6.6, 0.66], [0.86, 4.43, 0.66], [-1.7, 4.43, 0.66], [-2.92, 6.65, 0.66], [0.89, 5.92, 2.72], [-0.39, 8.1, 2.73], [-2.91, 8.11, 2.73], [-1.65, 5.92, 2.72], [-2.9, 5.23, 4.78], [-4.14, 7.41, 4.79], [-1.62, 7.4, 4.82], [-0.35, 5.23, 4.78], [-1.61, 4.54, 6.8], [-2.86, 6.69, 6.9], [-0.35, 6.68, 6.93], [0.95, 4.53, 6.8], [-2.8, 8.14, 8.93], [-1.1, 5.74, 9.94], [1.02, 5.98, 8.91], [-0.32, 8.18, 8.95], [-1.56, 7.76, 11.1], [-3.08, 5.54, 11.15], [-4.17, 7.63, 11.05], [4.68, 6.6, 0.65], [5.92, 4.43, 0.66], [3.36, 4.42, 0.66], [2.13, 6.65, 0.65], [5.95, 5.92, 2.71], [4.67, 8.11, 2.72], [2.14, 8.11, 2.72], [3.42, 5.92, 2.7], [2.19, 5.22, 4.76], [0.9, 7.4, 4.79], [3.44, 7.42, 4.77], [4.72, 5.23, 4.77], [3.5, 4.53, 6.83], [2.2, 6.71, 6.82], [4.74, 6.74, 6.83], [5.99, 4.51, 6.87], [2.2, 8.19, 8.9], [3.51, 6.08, 8.86], [6.0, 6.05, 8.89], [4.79, 8.33, 8.92], [3.53, 7.68, 10.98], [4.66, 5.37, 10.87], [2.28, 5.56, 11.03], [0.84, 7.47, 11.03], [0.88, 3.46, 10.95]]}, "notes_on_the_results": {"doubts": ["For Ti in place of Cu, with one Cu vacancy, at the interface: in its lowest form the two sides have sheared by 0.4 Å, which one defect couldn't do to a wide interface, so its energy depends on the cell's coverage."]}, "run_times": ["search for forms and paths on the learned potential PET-MAD, 24 runs (107 to 148 atoms): 2 to 3,021 s each on 8 vCPUs (AMD EPYC, AMD EPYC 9755, Intel Xeon).", "search for forms and paths on the learned potential PET-MAD, 4 runs (146 to 148 atoms): 2 to 3,336 s each on 16 vCPUs (AMD EPYC, Intel Xeon).", "force constants on the learned potential PET-MAD, from which DFT's optimiser starts, 28 runs (146 to 148 atoms): 44 to 187 s each on 8 vCPUs (AMD EPYC, Intel Xeon).", "r²SCAN relaxations of forms, paths and saddles in the DFT code, 34 runs (146 to 148 atoms): 15 to 176 s each on one H100.", "r²SCAN single point, with a search for lower electronic states, in the DFT code, 21 runs (107 to 147 atoms): 30 to 51 s each on one H100.", "PBEsol stresses of the perfect crystal, for its lattice, in the DFT code (1 atoms): 4 s on 16 vCPUs (AMD EPYC).", "PBEsol single point, with a search for lower electronic states, in the DFT code, 10 runs (107 to 147 atoms): 23 to 55 s each on one H100.", "RPBE stresses of the perfect crystal, for its lattice, in the DFT code (1 atoms): 5 s on 16 vCPUs (AMD EPYC).", "RPBE single point, with a search for lower electronic states, in the DFT code, 10 runs (107 to 147 atoms): 25 to 48 s each on one H100.", "r²SCAN single point, with a search for lower electronic states, in the DFT code (147 atoms): 46 s on one H200.", "PBEsol single point, with a search for lower electronic states, in the DFT code (147 atoms): 26 s on one H200.", "RPBE single point, with a search for lower electronic states, in the DFT code (147 atoms): 28 s on one H200.", "r²SCAN relaxations of forms, paths and saddles in the DFT code, 10 runs (107 to 108 atoms): 333 to 1,155 s each on 16 vCPUs (AMD EPYC, AMD EPYC 9755, Intel Xeon 6975P-C, Intel Xeon Platinum 8259CL)."]}